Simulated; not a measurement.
{"formula": "FeNbS5", "space_group": "P2_1/m", "property": "plasma frequency and Fermi velocity", "method": {"name": "r²SCAN+rVV10", "program": "The DFT code and BoltzTraP2 26.3.1", "known_error": "In our tests on 28 metals, its plasma frequencies missed the measured ones by 13% in the median and were mostly too high, most of all in the magnets Fe and FeSn, at 1.7 and 2.6 times the measured."}, "notes": ["BoltzTraP2 interpolated the bands from 5889 irreducible k-points. The sums over the Fermi surface are at 300 K, without spin–orbit coupling. The plasma frequency is Drude's, unscreened. All electrons are taken to have one mean free path λ, which isn't calculated. Correlations that make electrons heavier are left out.", "These are the figures of the magnetic order that is given, and can change much with that order.", "The remaining notes are on the crystal's structure and ground state.", "Without a U, r²SCAN+rVV10 can turn an insulating sulfide or selenide with moments into a metal, as r²SCAN did GaV₄S₈ in our tests, though most such metals had no gap in HSE06 either.", "r²SCAN+rVV10 can give a metal moments that are too large, or that the real one lacks, and can choose the wrong order."], "caution": "Some of these results are doubtful; see the notes after them.", "values": {"plasma_frequency_eV": 1.44, "rms_fermi_velocity_1e5_m_per_s": 2.65, "resistivity_times_mean_free_path_1e-16_ohm_m2": 70.2, "lowest_plasma_frequency_eV": 0.28, "highest_plasma_frequency_eV": 2.37, "resistivity_times_mean_free_path_along_best_axis_1e-16_ohm_m2": 27.0, "resistivity_times_mean_free_path_along_worst_axis_1e-16_ohm_m2": null}, "structure": {"cell": {"a": 8.706, "b": 3.371, "c": 10.166, "beta": 116.69}, "sites": [["Fe", "2e", 0.0731, 0.25, 0.4137], ["Nb", "2e", 0.7751, 0.25, 0.8599], ["S", "2e", 0.0094, 0.25, 0.1301], ["S", "2e", 0.1426, 0.25, 0.6568], ["S", "2e", 0.3454, 0.25, 0.0257], ["S", "2e", 0.4648, 0.25, 0.2529], ["S", "2e", 0.733, 0.25, 0.5918]], "relaxed_in": "r²SCAN+rVV10", "starting_structure": "a guess, made by putting other elements into a known structure and scaling its cell"}, "ground_state": {"method": "r²SCAN+rVV10", "program": "dft", "energy_above_hull_meV_per_atom": 84, "magnetic_order": "antiferromagnetic"}, "notes_on_the_results": {"notes": ["The plasma frequency is 2.37 eV along b, 0.69 at 4° from a and 0.28 at 4° from the normal to the ab plane, with a root mean square of 1.44. On their own k-mesh, these sums have 0.21 states per eV and atom at the Fermi level.", "The resistivity times λ is 27.0 × 10⁻¹⁶ Ω m² along b, 214 at 5° from a and 1000 at 5° from the normal to the ab plane, with a harmonic mean of 70.2. A product of over 999 isn't given as a value, since it is only rough, and the k-mesh's noise can make it far too low.", "Its free electrons move almost only along one direction. Such a metal often opens a gap by a Peierls distortion, which needs a larger cell or less symmetry than the relaxation allows.", "In this method it has few carriers, whose number rests on a slight overlap of the bands, so these figures are only rough."]}, "run_times": {"this_property": ["r²SCAN+rVV10 single point with band energies, 31 runs (28 atoms, 160 k-points, spin-polarised): from 52 s (bands at 44 k-points) to 3.0 min (bands at 392 k-points) on 16 vCPUs (AMD EPYC), summing to 68 min.", "BoltzTraP2, band interpolation and Boltzmann transport, 5 runs (28 atoms, 20 bands): from 2 s (44 irreducible k-points) to 20 s (2,067 irreducible k-points) on 4 vCPUs (Intel Xeon), summing to 33 s.", "BoltzTraP2, band interpolation and Boltzmann transport (28 atoms, 20 bands, 5,889 irreducible k-points): 2.1 min on 32 vCPUs (AMD EPYC).", "Together these used 19 vCPU-hours."]}}